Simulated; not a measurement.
{"formula": "Sc3Ni6In2", "space_group": "Im-3m", "property": "plasma frequency and Fermi velocity", "method": {"name": "r²SCAN", "program": "The DFT code and BoltzTraP2 26.3.1", "known_error": "In our tests on 28 metals, its plasma frequencies missed the measured ones by 13% in the median and were mostly too high, most of all in the magnets Fe and FeSn, at 1.7 and 2.6 times the measured."}, "notes": ["BoltzTraP2 interpolated the bands from 413 irreducible k-points. The sums over the Fermi surface are at 300 K, without spin–orbit coupling. The plasma frequency is Drude's, unscreened. All electrons are taken to have one mean free path λ, which isn't calculated. Correlations that make electrons heavier are left out."], "values": {"plasma_frequency_eV": 2.15, "rms_fermi_velocity_1e5_m_per_s": 2.19, "resistivity_times_mean_free_path_1e-16_ohm_m2": 25.4}, "structure": {"cell": {"a": 8.818}, "sites": [["Sc", "12e", 0.2938, 0, 0], ["Ni", "24h", 0, 0.3507, 0.3507], ["In", "8c", 0.25, 0.25, 0.25]], "relaxed_in": "r²SCAN", "starting_structure": "a guess, made by putting other elements into a known structure and scaling its cell"}, "ground_state": {"method": "r²SCAN", "program": "dft", "energy_above_hull_meV_per_atom": 78, "magnetic_order": "none"}, "notes_on_the_results": {"notes": ["On their own k-mesh, these sums have 0.57 states per eV and atom at the Fermi level."]}, "run_times": {"this_property": ["r²SCAN single point with band energies (22 atoms, 5×5×5 k-mesh, bands at 16 k-points): 24 s on 4 vCPUs (Intel Xeon).", "r²SCAN single point with band energies, 8 runs (22 atoms, 5×5×5 k-mesh): from 16 s (bands at 35 k-points) to 2.0 min (bands at 320 k-points) on 16 vCPUs (Intel Xeon), summing to 9.4 min.", "BoltzTraP2, band interpolation and Boltzmann transport, 5 runs (22 atoms): from 6 s (12 bands, 35 irreducible k-points) to 12 s (13 bands, 413 irreducible k-points) on 4 vCPUs (AMD EPYC), summing to 45 s.", "Together these used 2.6 vCPU-hours."]}}